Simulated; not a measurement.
{"material": "Fm-3m LaTe(100) on I-42m Cu₂ZnGeS₄(001)", "family": "metals on semiconductors and insulators", "design": {"substrate": "Cu2ZnGeS4", "film": "LaTe", "fit": 1}, "method": "One abrupt interface between two stoichiometric slabs in vacuum, at 0 K, with the film strained to the substrate. Indices are on the axes of each space group's standard setting. Each crystal was relaxed beforehand in r²SCAN+rVV10 in VASP. The learned potential PET-MAD ranked its faces and endings, and with D3 chose the arrangement, and but for magnetic metals and some other magnets set the film's thinning and inner displacements and each slab's far face, which DFT holds as they are. r²SCAN+rVV10 in our DFT code (PAW, 480 eV, dipole correction) relaxed up to 6 Å on each side of the interface, and the same atoms of each slab alone, for up to three pairs of endings. The values are those of the pair with the highest work of separation less the cost of its two cuts, which is the potential's less what the bare slabs gain in DFT. Band edges are those of the unstrained bulk crystals in HSE06, plus any spin–orbit shift from r²SCAN in VASP, lined up by the atoms' potentials in each slab's middle, and followed to the interface along any field there.", "check_against_measurements": {"summary": "The barriers were compared with published measurements on 249 pairs, whatever face was measured and with a pair's two barriers related by its measured gap, and were 0.45 eV off for electrons and 0.53 for holes (root mean square), with the largest misses on wide gaps. Their differences between two substrates under one metal beat predicting none, though for electrons only narrowly without the gaps of over 5 eV, but those between two metals on one substrate didn't: they were 0.44 eV off against 0.38, though 70% of those measured at 0.2 eV or more had the right sign. The works were compared with those of 62 pairs, mostly from liquid drops on ceramics or glass and then raised by 28% (the median by which the solid metals' calculated surface energies exceed their liquids' measured surface tensions), and were 0.76 J/m² too high on average, most of all on nitrides, SiC and diamond, and their differences were worse than predicting none (1.04 against 0.54 J/m²). The dipole is unchecked. Where two metals' barriers were calculated to differ by 0.65 eV or more, the measured difference was typically a third of that, so a ranking of metals is the calculation's, and may not hold in real contacts. The 25 electron barriers that were calculated at 0.6 eV or less, with 1.5 eV or more for holes, were 0.5 eV too low on average. About a fifth of the library was added after this comparison: most of its magnets, ordered alloys and semimetals, every crystal of over 24 atoms, and those with Pr, Nd or a noble gas. Eleven electron barriers with those metals, seven of them Cr's, were then 0.77 eV off, or 0.43 without Cr on BN, which was 2.2 eV too low. Three more were stopped unfinished.", "properties": {"electron barrier": {"bar": "missed, with an error in a change of substrate of 0.63 eV, against a bar of 0.40 and 1.31 for predicting no change", "least_change_taken_as_resolved": "0.65 eV"}, "hole barrier": {"bar": "missed, with an error in a change of substrate of 0.80 eV, against a bar of 0.40 and 1.71 for predicting no change", "least_change_taken_as_resolved": "0.8 eV"}}, "failed": {"a barrier's change between two metals on one substrate": "an error of 0.44 eV, against a bar of 0.40 and 0.38 for predicting no change", "work of separation": "an error in a change of 1.04 J/m², against a bar of 0.45 and 0.54 for predicting no change"}}, "warnings": ["Nothing tests how far the two crystals would react in time, or whether this interface could be grown. Other faces, endings or oxygen contents can give very different values."], "caution": "Some of these results are doubtful; see the notes after them.", "substrate": {"formula": "Cu2ZnGeS4", "space_group": "I-42m", "lattice_lengths_A": [5.262, 5.262, 10.58], "face": "(001)", "cells_in_the_ending": 1, "outer_planes_before_relaxing": "Cu, S₂ at 1.3 Å, ZnGe at 2.6 Å (the cut goes through a plane of Cu₂, and leaves it partly filled, with Cu)", "on_the_relaxed_bare_face": "each element's outermost atom lies at a depth of 0.0 Å for Cu, 0.3 Å for S, 1.6 Å for Zn and 1.7 Å for Ge", "hse06_gap_eV": 1.66, "r2scan_rvv10_gap_without_spin_orbit_coupling_eV": 0.8, "spin_orbit_coupling_included": true, "bare_ionisation_energy_eV": 5.42, "bare_electron_affinity_eV": 3.75}, "film": {"formula": "LaTe", "space_group": "Fm-3m", "lattice_lengths_A": [6.466, 6.466, 6.466], "face": "(100)", "cells_in_the_ending": 1, "outer_planes_before_relaxing": "LaTe, LaTe at 3.2 Å", "on_the_relaxed_bare_face": "each element's outermost atom lies at a depth of 0.0 Å for Te and 0.4 Å for La", "note": "The lattice lengths are the unstrained crystal's, and the bare levels the strained film's.", "bare_work_function_eV": 2.71}, "fit": "5 cells of LaTe(100) on 4 of Cu₂ZnGeS₄(001), with [031] along [100], in 110.8 Å² and 200 atoms; the film is strained by +2.9% and +2.9% in the plane and −0.6% along its normal", "values": {"electron_barrier_eV": 0.71, "hole_barrier_eV": 0.95, "work_of_separation_J_per_m2": 1.5, "shortest_distance_across_A": 2.59, "interface_dipole_eV": -1.75}, "standard_errors": {}, "definitions": {"electron_barrier_eV": "The substrate's conduction edge less the Fermi level.", "hole_barrier_eV": "The Fermi level less the substrate's valence edge.", "work_of_separation_J_per_m2": "The energy to part the interface into two relaxed slabs, with the film still strained.", "shortest_distance_across_A": "The shortest distance between an atom of the substrate and one of the film.", "interface_dipole_eV": "How far joining raises the film's levels against the substrate's, from where a common vacuum level puts them."}, "search": ["the learned potential PET-MAD, with D3's dispersion, relaxed 32 placings, and has a work of separation of 1.53 J/m² for this one", "Cu₂ZnGeS₄ ends, before relaxing and in one cell of its face, in Cu, S₂ at 1.3 Å, ZnGe at 2.6 Å (the cut goes through a plane of Cu₂, and leaves it partly filled, with Cu)", "LaTe ends, before relaxing and in one cell of its face, in LaTe, LaTe at 3.2 Å"], "other_endings": [], "bonding": "shortest distance across 2.59 Å (Te–Cu, the film's atom first); contacts within 1.17 times their covalent radii and 0.7 Å of both atoms' shortest: Te–Cu 2.7 per nm² at 2.59–2.79 Å, La–S 10.8 per nm² at 2.75–3.09 Å, La–Cu 4.5 per nm² at 3.19–3.41 Å", "structure": {"cell_A": [[10.525, 0.0, 0.0], [0.0, 10.525, 0.0], [0.0, 0.0, 50.4]], "symbols": "Cu S S Zn Ge S S Cu Cu S S Zn Ge S S Cu Cu S S Zn Ge S S Cu Cu S S Zn Ge S S Cu Cu S S Zn Ge S S Cu Cu S S Zn Ge S S Cu Cu S S Zn Ge S S Cu Cu S S Zn Ge S S Cu Cu S S Zn Ge S S Cu Cu S S Zn Ge S S Cu Cu S S Zn Ge S S Cu Cu S S Zn Ge S S Cu Cu S S Zn Ge S S Cu Cu S S Zn Ge S S Cu Cu S S Zn Ge S S Cu Cu S S Zn Ge S S Cu Cu S S Zn Ge S S Cu Cu S S Zn Ge S S Cu Cu S S Zn Ge S S Cu Cu S S Zn Ge S S Cu La Te La Te La Te La Te La Te La Te La Te La Te La Te La Te La Te La Te La Te La Te La Te La Te La Te La Te La Te La Te", "substrate_atoms": 160, "positions_from_the_learned_potential_A": [[2.62, 0.0, 6.59], [1.22, 1.54, 6.85], [4.03, 3.74, 6.85], [10.52, 0.0, 8.18], [2.63, 2.63, 8.23], [1.36, 3.93, 9.58], [3.9, 1.35, 9.58], [0.0, 2.63, 10.86], [2.63, 0.0, 10.88], [3.99, 3.99, 12.18], [1.28, 1.28, 12.18], [2.63, 2.63, 13.52], [0.0, 0.0, 13.52], [3.99, 1.28, 14.87], [1.28, 3.99, 14.87], [2.63, 0.0, 16.17], [0.0, 2.63, 16.17], [1.36, 1.36, 17.47], [3.91, 3.91, 17.47], [0.0, 0.0, 18.81], [2.63, 2.63, 18.81], [1.36, 3.91, 20.16], [3.91, 1.36, 20.16], [0.0, 2.63, 21.46], [2.63, 0.0, 21.46], [3.99, 3.99, 22.76], [1.28, 1.28, 22.76], [2.63, 2.63, 24.1], [0.0, 0.0, 24.1], [3.99, 1.28, 25.45], [1.28, 3.99, 25.45], [2.61, 10.52, 26.82], [10.47, 2.68, 26.76], [1.22, 1.34, 28.08], [3.82, 3.69, 28.02], [10.43, 10.42, 29.29], [2.34, 2.77, 29.51], [0.23, 6.02, 31.34], [3.51, 1.11, 30.65], [1.54, 4.18, 31.2], [2.62, 5.27, 6.59], [1.22, 6.8, 6.85], [4.03, 9.0, 6.85], [10.52, 5.27, 8.18], [2.63, 7.9, 8.23], [1.36, 9.19, 9.58], [3.9, 6.61, 9.58], [0.0, 7.89, 10.86], [2.63, 5.27, 10.88], [3.99, 9.25, 12.18], [1.28, 6.54, 12.18], [2.63, 7.89, 13.52], [0.0, 5.26, 13.52], [3.99, 6.54, 14.87], [1.28, 9.25, 14.87], [2.63, 5.26, 16.17], [0.0, 7.89, 16.17], [1.36, 6.62, 17.47], [3.91, 9.17, 17.47], [0.0, 5.26, 18.81], [2.63, 7.89, 18.81], [1.36, 9.17, 20.16], [3.91, 6.62, 20.16], [0.0, 7.89, 21.46], [2.63, 5.26, 21.46], [3.99, 9.25, 22.76], [1.28, 6.54, 22.76], [2.63, 7.89, 24.1], [0.0, 5.26, 24.1], [3.99, 6.54, 25.45], [1.28, 9.25, 25.45], [2.69, 5.22, 26.77], [10.52, 7.89, 26.72], [1.5, 6.75, 27.98], [4.0, 9.18, 28.04], [0.29, 5.23, 29.16], [2.55, 8.19, 29.51], [10.36, 9.72, 31.51], [3.65, 6.38, 30.65], [1.98, 10.02, 30.95], [7.88, 0.0, 6.59], [6.48, 1.54, 6.85], [9.29, 3.74, 6.85], [5.26, 0.0, 8.18], [7.89, 2.63, 8.23], [6.62, 3.93, 9.58], [9.16, 1.35, 9.58], [5.27, 2.63, 10.86], [7.89, 0.0, 10.88], [9.25, 3.99, 12.18], [6.54, 1.28, 12.18], [7.89, 2.63, 13.52], [5.26, 0.0, 13.52], [9.25, 1.28, 14.87], [6.54, 3.99, 14.87], [7.89, 0.0, 16.17], [5.26, 2.63, 16.17], [6.62, 1.36, 17.47], [9.17, 3.91, 17.47], [5.26, 0.0, 18.81], [7.89, 2.63, 18.81], [6.62, 3.91, 20.16], [9.17, 1.36, 20.16], [5.26, 2.63, 21.46], [7.89, 0.0, 21.46], [9.25, 3.99, 22.76], [6.54, 1.28, 22.76], [7.89, 2.63, 24.1], [5.26, 0.0, 24.1], [9.25, 1.28, 25.45], [6.54, 3.99, 25.45], [8.0, 10.44, 26.76], [5.35, 2.54, 26.77], [6.79, 1.38, 28.13], [9.16, 4.08, 28.02], [5.39, 10.49, 29.44], [7.91, 2.84, 29.42], [6.35, 3.86, 30.75], [9.47, 2.51, 30.95], [5.5, 6.79, 31.77], [7.88, 5.27, 6.59], [6.48, 6.8, 6.85], [9.29, 9.0, 6.85], [5.26, 5.27, 8.18], [7.89, 7.9, 8.23], [6.62, 9.19, 9.58], [9.16, 6.61, 9.58], [5.27, 7.89, 10.86], [7.89, 5.27, 10.88], [9.25, 9.25, 12.18], [6.54, 6.54, 12.18], [7.89, 7.89, 13.52], [5.26, 5.26, 13.52], [9.25, 6.54, 14.87], [6.54, 9.25, 14.87], [7.89, 5.26, 16.17], [5.26, 7.89, 16.17], [6.62, 6.62, 17.47], [9.17, 9.17, 17.47], [5.26, 5.26, 18.81], [7.89, 7.89, 18.81], [6.62, 9.17, 20.16], [9.17, 6.62, 20.16], [5.26, 7.89, 21.46], [7.89, 5.26, 21.46], [9.25, 9.25, 22.76], [6.54, 6.54, 22.76], [7.89, 7.89, 24.1], [5.26, 5.26, 24.1], [9.25, 6.54, 25.45], [6.54, 9.25, 25.45], [7.84, 5.32, 26.68], [5.26, 7.87, 26.71], [6.53, 6.52, 28.05], [9.11, 8.99, 28.11], [5.1, 5.18, 29.23], [7.12, 8.41, 29.24], [6.38, 0.12, 31.61], [7.61, 7.32, 31.38], [8.56, 0.6, 31.84], [3.67, 9.83, 43.44], [4.73, 2.46, 43.81], [4.72, 2.47, 40.51], [3.67, 9.84, 40.38], [3.67, 9.83, 37.25], [4.72, 2.45, 37.15], [4.96, 2.25, 32.82], [3.6, 9.73, 34.04], [5.78, 5.62, 43.44], [6.83, 8.78, 43.81], [6.83, 8.79, 40.51], [5.77, 5.63, 40.38], [5.78, 5.6, 37.24], [6.81, 8.78, 37.13], [6.93, 8.87, 33.63], [5.57, 5.56, 34.09], [9.99, 7.73, 43.44], [0.52, 0.36, 43.81], [0.51, 0.37, 40.51], [9.98, 7.74, 40.38], [10.0, 7.71, 37.33], [0.54, 0.4, 37.17], [0.54, 0.49, 33.78], [9.94, 7.73, 34.29], [1.57, 3.52, 43.44], [2.62, 6.67, 43.81], [2.62, 6.68, 40.51], [1.56, 3.53, 40.38], [1.58, 3.55, 37.22], [2.62, 6.67, 37.17], [2.34, 6.73, 33.09], [1.93, 3.46, 33.78], [7.88, 1.41, 43.44], [8.94, 4.57, 43.81], [8.93, 4.58, 40.51], [7.88, 1.42, 40.38], [7.86, 1.43, 37.31], [8.95, 4.58, 37.2], [8.51, 4.85, 32.53], [8.03, 1.69, 34.23]], "relaxed_positions_A": [[2.62, 0.0, 6.59], [1.22, 1.54, 6.85], [4.03, 3.74, 6.85], [10.52, 0.0, 8.18], [2.63, 2.63, 8.23], [1.36, 3.93, 9.58], [3.9, 1.35, 9.58], [0.0, 2.63, 10.86], [2.63, 0.0, 10.88], [3.99, 3.99, 12.18], [1.28, 1.28, 12.18], [2.63, 2.63, 13.52], [0.0, 0.0, 13.52], [3.99, 1.28, 14.87], [1.28, 3.99, 14.87], [2.63, 0.0, 16.17], [0.0, 2.63, 16.17], [1.36, 1.36, 17.47], [3.91, 3.91, 17.47], [0.0, 0.0, 18.81], [2.63, 2.63, 18.81], [1.36, 3.91, 20.16], [3.91, 1.36, 20.16], [0.0, 2.63, 21.46], [2.63, 0.0, 21.46], [3.99, 3.99, 22.76], [1.28, 1.28, 22.76], [2.63, 2.63, 24.1], [0.0, 0.0, 24.1], [3.99, 1.28, 25.45], [1.28, 3.99, 25.45], [2.62, 10.54, 26.8], [10.48, 2.67, 26.76], [1.24, 1.33, 28.07], [3.81, 3.74, 28.07], [10.46, 10.42, 29.29], [2.3, 2.77, 29.55], [0.29, 5.95, 31.36], [3.56, 1.15, 30.64], [0.94, 3.78, 31.17], [2.62, 5.27, 6.59], [1.22, 6.8, 6.85], [4.03, 9.0, 6.85], [10.52, 5.27, 8.18], [2.63, 7.9, 8.23], [1.36, 9.19, 9.58], [3.9, 6.61, 9.58], [0.0, 7.89, 10.86], [2.63, 5.27, 10.88], [3.99, 9.25, 12.18], [1.28, 6.54, 12.18], [2.63, 7.89, 13.52], [0.0, 5.26, 13.52], [3.99, 6.54, 14.87], [1.28, 9.25, 14.87], [2.63, 5.26, 16.17], [0.0, 7.89, 16.17], [1.36, 6.62, 17.47], [3.91, 9.17, 17.47], [0.0, 5.26, 18.81], [2.63, 7.89, 18.81], [1.36, 9.17, 20.16], [3.91, 6.62, 20.16], [0.0, 7.89, 21.46], [2.63, 5.26, 21.46], [3.99, 9.25, 22.76], [1.28, 6.54, 22.76], [2.63, 7.89, 24.1], [0.0, 5.26, 24.1], [3.99, 6.54, 25.45], [1.28, 9.25, 25.45], [2.69, 5.22, 26.77], [10.53, 7.88, 26.73], [1.53, 6.77, 27.99], [4.03, 9.22, 28.02], [0.24, 5.35, 29.16], [2.55, 8.28, 29.47], [10.39, 9.7, 31.5], [3.71, 6.55, 30.71], [1.98, 10.12, 30.95], [7.88, 0.0, 6.59], [6.48, 1.54, 6.85], [9.29, 3.74, 6.85], [5.26, 0.0, 8.18], [7.89, 2.63, 8.23], [6.62, 3.93, 9.58], [9.16, 1.35, 9.58], [5.27, 2.63, 10.86], [7.89, 0.0, 10.88], [9.25, 3.99, 12.18], [6.54, 1.28, 12.18], [7.89, 2.63, 13.52], [5.26, 0.0, 13.52], [9.25, 1.28, 14.87], [6.54, 3.99, 14.87], [7.89, 0.0, 16.17], [5.26, 2.63, 16.17], [6.62, 1.36, 17.47], [9.17, 3.91, 17.47], [5.26, 0.0, 18.81], [7.89, 2.63, 18.81], [6.62, 3.91, 20.16], [9.17, 1.36, 20.16], [5.26, 2.63, 21.46], [7.89, 0.0, 21.46], [9.25, 3.99, 22.76], [6.54, 1.28, 22.76], [7.89, 2.63, 24.1], [5.26, 0.0, 24.1], [9.25, 1.28, 25.45], [6.54, 3.99, 25.45], [7.94, 10.48, 26.77], [5.31, 2.57, 26.79], [6.78, 1.42, 28.12], [9.19, 4.11, 28.01], [5.42, 10.49, 29.44], [7.92, 2.89, 29.41], [6.38, 3.9, 30.79], [9.47, 2.5, 30.98], [5.62, 6.62, 31.76], [7.88, 5.27, 6.59], [6.48, 6.8, 6.85], [9.29, 9.0, 6.85], [5.26, 5.27, 8.18], [7.89, 7.9, 8.23], [6.62, 9.19, 9.58], [9.16, 6.61, 9.58], [5.27, 7.89, 10.86], [7.89, 5.27, 10.88], [9.25, 9.25, 12.18], [6.54, 6.54, 12.18], [7.89, 7.89, 13.52], [5.26, 5.26, 13.52], [9.25, 6.54, 14.87], [6.54, 9.25, 14.87], [7.89, 5.26, 16.17], [5.26, 7.89, 16.17], [6.62, 6.62, 17.47], [9.17, 9.17, 17.47], [5.26, 5.26, 18.81], [7.89, 7.89, 18.81], [6.62, 9.17, 20.16], [9.17, 6.62, 20.16], [5.26, 7.89, 21.46], [7.89, 5.26, 21.46], [9.25, 9.25, 22.76], [6.54, 6.54, 22.76], [7.89, 7.89, 24.1], [5.26, 5.26, 24.1], [9.25, 6.54, 25.45], [6.54, 9.25, 25.45], [7.84, 5.33, 26.67], [5.28, 7.86, 26.72], [6.54, 6.53, 28.06], [9.11, 9.03, 28.1], [5.05, 5.25, 29.25], [7.15, 8.41, 29.26], [6.44, 0.12, 31.61], [7.66, 7.34, 31.39], [8.63, 0.57, 31.89], [3.67, 9.77, 43.46], [4.73, 2.4, 43.83], [4.72, 2.41, 40.53], [3.67, 9.78, 40.41], [3.67, 9.77, 37.23], [4.71, 2.41, 37.14], [4.97, 2.16, 32.92], [3.61, 9.61, 33.97], [5.78, 5.56, 43.46], [6.83, 8.72, 43.83], [6.83, 8.73, 40.53], [5.77, 5.57, 40.41], [5.78, 5.56, 37.26], [6.82, 8.73, 37.14], [6.95, 8.87, 33.65], [5.53, 5.45, 34.07], [9.99, 7.66, 43.46], [0.52, 0.3, 43.83], [0.51, 0.31, 40.53], [9.98, 7.68, 40.41], [9.99, 7.67, 37.33], [0.52, 0.34, 37.23], [0.53, 0.28, 33.93], [9.96, 7.63, 34.28], [1.57, 3.45, 43.46], [2.62, 6.61, 43.83], [2.62, 6.62, 40.53], [1.56, 3.47, 40.41], [1.57, 3.5, 37.2], [2.62, 6.62, 37.13], [2.38, 6.5, 33.2], [1.8, 3.29, 33.78], [7.88, 1.35, 43.46], [8.94, 4.51, 43.83], [8.93, 4.52, 40.53], [7.88, 1.36, 40.41], [7.86, 1.38, 37.33], [8.94, 4.53, 37.22], [8.55, 4.86, 32.57], [8.04, 1.66, 34.25]], "largest_force_eV_per_A": 0.055}, "notes_on_the_results": {"known_limit": "Against measurements of liquid metals on crystals with a gap, this method's works of separation did worse than predicting no change. They are those of ideal, clean faces, and can be many times the measured ones, above all on diamond, SiC and nitrides. Our DFT code often warns that a k-mesh, which is shifted off Γ, lacks the crystal's symmetry. For 107 bulk crystals with that warning, the HSE06 gaps were within 0.1 eV of VASP's. Its effect on the slabs is untested. ", "warnings": ["Cu₂ZnGeS₄'s bare levels, and so the dipole, are those of its partly filled plane, and may be far from a real surface's. So may the line-up, where the crystals hardly bond.", "The joined cell has rearranged, moving an atom of Cu in Cu₂ZnGeS₄ by 2.7 Å and an atom of La in LaTe by 1.6 Å, and another search could end elsewhere."]}, "run_times": ["structure search with the learned potential PET-MAD and D3 (200 atoms): 544 s on 16 vCPUs (AMD EPYC).", "r²SCAN+rVV10 potentials and edges of a bulk crystal in our DFT code (8 atoms): 7 s on 16 vCPUs (AMD EPYC).", "HSE06 band edges of a bulk crystal in our DFT code (8 atoms): 18 s on 16 vCPUs (AMD EPYC).", "r²SCAN+rVV10 relaxation of a slab in our DFT code, 3 runs (40 to 200 atoms): 86 to 444 s each on 16 vCPUs (AMD EPYC).", "r²SCAN+rVV10 single point of a slab in our DFT code, 2 runs (160 to 200 atoms): 170 to 347 s each on 60 vCPUs (AMD EPYC).", "r²SCAN+rVV10 single point of a slab in our DFT code (40 atoms): 68 s on 16 vCPUs (Intel Xeon)."]}